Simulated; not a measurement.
{"formula": "Gd3AcV4O16", "space_group": "C222", "property": "magnetic ground state among collinear orders", "method": {"name": "r²SCAN", "program": "dft", "known_error": "On compounds whose moments are Gd's in our tests, it told rightly whether a magnet has a net moment or is an antiferromagnet in 74 of 88, and gave a net moment to 14 of the 68 antiferromagnets."}, "notes": ["The moments are spins alone, and a site's is that within a sphere whose radius is about 0.4 of its atom's shortest bond.", "A label such as Gd1 counts that element's sites, in the structure's order.", "The values with spin–orbit coupling rest on a further run, with no atom moved and the spins started along c. All the others leave it out.", "In a wide-gap oxide of Ti, V, Nb, Ta, Mo or W, the gap in r²SCAN is typically 0 to 15% below the measured edge of absorption, by our tests."], "caution": "Some of these results are doubtful; see the notes after them.", "structure": {"cell": {"a": 6.442, "b": 10.295, "c": 10.408}, "sites": [["Gd", "2a", 0, 0, 0], ["Gd", "4k", 0.25, 0.25, 0.2432], ["Ac", "2c", 0.5, 0, 0.5], ["V", "2b", 0, 0.5, 0], ["V", "2d", 0, 0, 0.5], ["V", "4k", 0.25, 0.25, 0.7624], ["O", "8l", 0.0766, 0.3366, 0.6732], ["O", "8l", 0.0786, 0.1581, 0.8493], ["O", "8l", 0.1609, 0.0935, 0.4075], ["O", "8l", 0.1696, 0.4095, 0.0898]], "relaxed_in": "r²SCAN", "starting_structure": "a guess, made by putting other elements into another crystal's structure, and relaxing or resizing it with learned potentials"}, "values": {"magnetic_order": "ferrimagnetic", "kind_of_order_is_decided_in_this_method": false, "net_moment_μB_per_formula_unit": 7.0, "magnetisation_T": 0.24, "site_moments_μB": {"Gd1": -6.87, "Gd2": 6.88}, "with_spin_orbit": {"sizes_of_spin_moments_μB": {"Gd": 6.85}, "net_spin_moment_μB_per_formula_unit": 6.97}, "without_it_on_the_same_k_points": {"sizes_of_spin_moments_μB": {"Gd": 6.88}, "net_spin_moment_μB_per_formula_unit": 7.0}, "list_of_orders": [{"order": "spins opposed in all of the Gd1–Gd2 pairs at 3.95 Å, none of the Gd2–Gd2 pairs at 6.00 Å and all at 6.24 Å", "energy_meV_per_magnetic_atom": -0.8}, {"order": "the ground state's order (spins opposed in all of the Gd1–Gd2 pairs at 3.95 Å, none of the Gd2–Gd2 pairs at 6.00 Å and none at 6.24 Å)", "energy_meV_per_magnetic_atom": -0.8}, {"order": "spins opposed in 3/4 of the Gd1–Gd2 pairs at 3.95 Å, half of the Gd2–Gd2 pairs at 6.00 Å and half at 6.24 Å", "energy_meV_per_magnetic_atom": -0.6}, {"order": "parallel spins", "energy_meV_per_magnetic_atom": 0}]}, "ground_state": {"method": "r²SCAN", "program": "dft", "energy_above_hull_meV_per_atom": 15}, "notes_on_the_results": {"notes": ["By their coarse meshes of k-points, the list's energies can be several meV off.", "The lowest orders that were compared lie within 1 meV per magnetic atom of each other, so in this method the crystal would order only below about 10 K, if at all, unless other pairs of spins couple more strongly.", "The magnetic order is undecided, since the lowest states are too close to rank with confidence. One of them has opposed spins and no net moment, and the values are for another. Spins are opposed in all of the Gd1–Gd2 pairs at 3.95 Å.", "This is the lowest state found from 11 collinear starts. The list's distances and energies, per Gd, are from rougher runs with fewer k-points, on the structure relaxed from parallel spins. With the full k-points, and relaxed only where that promised a gain, this state lies 0.8 meV per Gd below parallel spins. Relaxing this order promised next to no gain, so its structure is the one to which the parallel start relaxed. In the rougher runs, an opposed order at −0.4 meV per Gd has a gap in r²SCAN that is 0.05 eV wider than parallel spins'. The list leaves out further states, from −0.4 up."]}}